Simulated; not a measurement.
{"formula": "PbBAsS4", "space_group": "P2_1", "property": "orbital make-up of the electronic states", "method": {"name": "r²SCAN+rVV10, with Löwdin's projections of the states", "program": "our DFT code", "known_error": "In our tests on 61 crystals, our DFT code and VASP agreed within 0.05 eV on a centre and 1 point on a share nine times in ten, but another choice of orbitals often changes a share by 10 to 60% of itself, and typically moves a centre by 0.1 eV, or by 0.3 for an early metal's d and 0.7 for a metal's p."}, "notes": ["Our DFT code projects the states on free atoms' orbitals, made orthogonal by Löwdin's method, and our own script averages over energy, so counts and shares are approximate.", "A shell's centre is the mean energy of the middle 80% of its filled states, over all its element's atoms, and its marks are the means around their 10% and 90% points. Its count includes its share of the bonds, so a formally empty shell has one too.", "Energies are from the valence-band top, and states are counted down to −17 eV. A shell may have gaps between its marks, so its centre is a mean and needn't be a level. Weight in a distant band can pull a mark far out, and the centre too.", "The shares of the highest filled and the lowest empty state are means over any states that are degenerate with them. Those within 0.3 eV can differ, since a flatter band nearby can outweigh that state.", "The rest of the states lies in shells that aren't named, such as most elements' outer s, or in no orbital, as between the atoms.", "These states are calculated without spin–orbit coupling, which would split Pb 6p.", "The remaining notes are on the crystal's structure and ground state.", "The gap in r²SCAN+rVV10 is typically 20 to 30% too narrow, by our tests.", "With spin–orbit coupling a gap in r²SCAN+rVV10 is usually too narrow, so it needn't be nearer the real one than the gap without."], "values": {"filled_shells": {"Pb 6s": {"electrons_per_atom": 1.9, "centre_eV": -6.72, "lower_mark_eV": -9.0, "upper_mark_eV": -1.5}, "Pb 6p": {"electrons_per_atom": 1.5, "centre_eV": null, "lower_mark_eV": null, "upper_mark_eV": -0.8}, "B 2p": {"electrons_per_atom": 2.3, "centre_eV": null, "lower_mark_eV": null, "upper_mark_eV": -2.1}, "As 4s": {"electrons_per_atom": 1.8, "centre_eV": -9.75, "lower_mark_eV": -14.9, "upper_mark_eV": -2.0}, "As 4p": {"electrons_per_atom": 2.6, "centre_eV": null, "lower_mark_eV": null, "upper_mark_eV": -1.2}, "S 3p": {"electrons_per_atom": 4.4, "centre_eV": -2.43, "lower_mark_eV": -6.2, "upper_mark_eV": -0.4}}, "shares_within_0.3_eV_of_the_valence_band_top_percent": {"S 3p": 86, "As 4s": 4, "As 4p": 3, "Pb 6s": 3, "Pb 6p": 2, "B 2p": 1, "the rest": 2}, "shares_within_0.3_eV_of_the_conduction_band_bottom_percent": {"Pb 6p": 29, "As 4p": 24, "S 3p": 18, "B 2p": 14, "As 4s": 1, "Pb 6s": 1, "the rest": 14}, "shares_of_the_highest_filled_state_percent": {"S 3p": 85, "Pb 6s": 6, "Pb 6p": 4, "As 4s": 3, "As 4p": 1, "the rest": 1}, "shares_of_the_lowest_empty_state_percent": {"B 2p": 25, "S 3p": 21, "Pb 6p": 19, "As 4p": 19, "As 4s": 1, "Pb 6s": 1, "the rest": 14}}, "structure": {"cell": {"a": 5.969, "b": 6.092, "c": 9.191, "beta": 108.73}, "sites": [["Pb", "2a", 0.2395, 0, 0.43], ["B", "2a", 0.3194, 0.4489, 0.8078], ["As", "2a", 0.2056, 0.9509, 0.8253], ["S", "2a", 0.056, 0.4448, 0.8598], ["S", "2a", 0.083, 0.4475, 0.4084], ["S", "2a", 0.4705, 0.2002, 0.7826], ["S", "2a", 0.4712, 0.6982, 0.7861]], "relaxed_in": "r²SCAN+rVV10", "starting_structure": "a guess, made by putting other elements into another crystal's structure, and relaxing or resizing it with learned potentials"}, "ground_state": {"method": "r²SCAN+rVV10", "program": "our DFT code", "energy_above_hull_meV_per_atom": 12, "magnetic_order": "none"}, "notes_on_the_results": {"notes": ["Part of Pb 6p lies far down, among the s bands, which pull its lower mark down to −12.1 eV, and can pull its centre too, which comes out at −3.45 eV, so neither is given as a value.", "Part of B 2p lies far down, among the s bands, which pull its lower mark down to −13.0 eV, and can pull its centre too, which comes out at −6.34 eV, so neither is given as a value.", "Part of As 4p lies far down, among the s bands, which pull its lower mark down to −11.6 eV, and can pull its centre too, which comes out at −4.01 eV, so neither is given as a value."]}, "run_times": {"this_property": ["Our DFT code, r²SCAN+rVV10 single point with density of states (14 atoms, 60 k-points, 630-point k-mesh for the density of states): 62 s on 16 vCPUs (Intel Xeon)."]}}